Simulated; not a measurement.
{"formula": "Au2ScO4", "space_group": "C2/c", "property": "effective masses", "method": {"name": "r²SCAN without spin–orbit coupling or phonons, as the bare bands' conductivity masses, averaged over each edge's carriers at 300 K", "program": "The DFT code and BoltzTraP2 26.3.1"}, "notes": ["A carrier's mass is the harmonic mean over directions.", "The distance to the next band is the least at one k-point, among the states within 0.1 eV of the edge.", "Spin–orbit coupling on its heavy atoms can change the masses markedly.", "The moments are held in their order, which a real crystal may have lost at 300 K. Another order, even of nearly the same energy, can halve or double a heavy mass.", "The remaining notes are on the crystal's structure and ground state.", "r²SCAN can choose the wrong magnetic order, or give one to a crystal that really has none."], "caution": "Some of these results are doubtful; see the notes after them.", "values": {"electron_mass_mₑ": 3.2, "electron_masses_by_direction_mₑ": {"at 12° from the normal to the ab plane": 2.5, "along b": 3.7, "at 12° from a": 3.8}, "electron_density_of_states_mass_mₑ": 5.3, "effective_density_of_conduction_states_at_300_K_per_cm3": 3.1e+20, "distance_to_the_next_conduction_band_of_its_spin_eV": 0.0, "hole_mass_mₑ": 4.3, "hole_masses_by_direction_mₑ": {"at 8° from c": 3.1, "along b": 3.3, "at 8° from the normal to the bc plane": 14}, "hole_density_of_states_mass_mₑ": 4.0, "effective_density_of_valence_states_at_300_K_per_cm3": 2e+20, "distance_to_the_next_valence_band_of_its_spin_eV": 0.0}, "structure": {"cell": {"a": 8.04, "b": 9.795, "c": 5.752, "beta": 132.81}, "sites": [["Au", "4a", 0, 0, 0], ["Au", "4c", 0.25, 0.25, 0], ["Sc", "4e", 0, 0.3741, 0.25], ["O", "8f", 0.1666, 0.4281, 0.0788], ["O", "8f", 0.1848, 0.184, 0.2613]], "relaxed_in": "r²SCAN", "starting_structure": "a guess, made by putting other elements into another crystal's structure, and relaxing or resizing it with learned potentials"}, "ground_state": {"method": "r²SCAN", "program": "dft", "energy_above_hull_meV_per_atom": 131, "magnetic_order": "antiferromagnetic"}, "notes_on_the_results": {"notes": ["The gap of these bands, 0.62 eV, is well under HSE06's, 1.77, so their edges may be other states than the real ones, or have other shapes.", "The magnetic cell is twice as large as the crystal's primitive cell. That folds the bands, so the next band can be the same one, brought from another wavevector.", "The remaining notes are on the crystal's structure and ground state.", "Without a U, the gap in r²SCAN of a compound with moments on an open d shell can be several times too narrow."], "on_the_method": {"known_error": "We have no test on magnets or on bands as narrow as its electrons' and holes', whose masses depend strongly on the functional, and whose real carriers often hop as small polarons."}}, "run_times": {"this_property": ["r²SCAN single point with band energies, 6 runs (28 atoms, 126 k-points, spin-polarised): from 24 s (bands at 1 k-point) to 2.4 min (bands at 320 k-points) on 16 vCPUs, summing to 7.2 min.", "BoltzTraP2, band interpolation and Boltzmann transport (28 atoms, 12 bands, 547 irreducible k-points): 6 s on 4 vCPUs (Intel Xeon).", "Together these used 1.9 vCPU-hours."]}}